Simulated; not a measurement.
{"material": "P-3m1 SnSe₂(0001) on R-3c IrF₃(0001)", "family": "junctions of semiconductors and insulators", "design": {"substrate": "IrF3", "film": "SnSe2", "fit": 1}, "method": "One abrupt interface between two stoichiometric slabs in vacuum, at 0 K, with the film strained to the substrate. Indices are on the axes of each space group's standard setting. Each crystal was relaxed beforehand in r²SCAN+rVV10 in VASP. The learned potential PET-MAD ranked its faces and endings, and with D3 chose the arrangement, and but for magnetic metals and some other magnets set the film's thinning and inner displacements and each slab's far face, which DFT holds as they are. r²SCAN+rVV10 in our DFT code (PAW, 480 eV, dipole correction) relaxed up to 6 Å on each side of the interface, and the same atoms of each slab alone, for up to three pairs of endings. The values are those of the pair with the highest work of separation less the cost of its two cuts, which is the potential's less what the bare slabs gain in DFT. That pair's bare substrate is then looked up in a table, made once beforehand, of the slabs that this library's calculations relaxed for the same cut of that face. The lowest in the same cell and on the same k-mesh is taken, unless one on another mesh, or in a smaller cell that tiles this one, is clearly lower. Any with more paired anions is passed over. The table's slab is run as it stands, in this cell and on this k-mesh, and here it's 0.22 J/m² lower than the search's own. So the work of separation, the substrate's bare levels and the dipole are that slab's. The bare film is the search's own, and may not be its lowest. The field that carries the joined cell's band edges to the interface is still fitted with the search's own slab. Band edges are those of the unstrained bulk crystals in HSE06, plus any spin–orbit shift, lined up by the atoms' potentials in each slab's middle, and followed to the interface along any field there. The spin–orbit shifts of IrF₃ and SnSe₂ are from r²SCAN in VASP.", "check_against_measurements": {"summary": "The valence offsets were compared with published measurements on 103 pairs, whatever face was measured, and the conduction offsets on 40, many of them derived from measured gaps. They were 0.91 and 0.93 eV off (root mean square). Half of the valence offsets were within 0.38 eV, but 19 missed by over 1 eV, and the worst by 3.9 eV. Sorted afterwards, those with a face that is said to be made neutral by a partly filled plane, or with a warning of a field, did no better than predicting no change, and those with a gap of over 6 eV were about 1.2 eV off. The work and the dipole are unchecked. About a fifth of the library was added after this comparison: most of its magnets, ordered alloys and semimetals, every crystal of over 24 atoms, and those with Pr, Nd or a noble gas.", "properties": {"valence offset": {"bar": "missed, with a mean error in a change of 0.92 eV, against a bar of 0.35 and 1.76 for predicting no change", "least_change_taken_as_resolved": "0.95 eV"}, "conduction offset": {"bar": "missed, with a mean error in a change of 0.70 eV, against a bar of 0.35 and 1.42 for predicting no change", "least_change_taken_as_resolved": "0.95 eV"}}}, "known_limit": "Our DFT code often warns that a k-mesh, which is shifted off Γ, lacks the crystal's symmetry. For 107 bulk crystals with that warning, the HSE06 gaps were within 0.1 eV of VASP's. Its effect on the slabs is untested.", "warnings": ["Nothing tests how far the two crystals would react in time, or whether this interface could be grown. Other faces, endings or oxygen contents can give very different values."], "caution": "Some of these results are doubtful; see the notes after them.", "substrate": {"formula": "IrF3", "space_group": "R-3c", "lattice_lengths_A": [4.888, 4.888, 13.604], "face": "(0001)", "cells_in_the_ending": 2, "outer_planes_before_relaxing": "Ir, F₆ at 1.1 Å, Ir₂ at 2.3 Å", "on_the_relaxed_bare_face": "each element's outermost atom lies at a depth of 0.0 Å for F and 1.2 Å for Ir", "hse06_gap_eV": 3.23, "r2scan_rvv10_gap_without_spin_orbit_coupling_eV": 1.74, "spin_orbit_coupling_included": true, "bare_ionisation_energy_eV": 8.05, "bare_electron_affinity_eV": 4.82}, "film": {"formula": "SnSe2", "space_group": "P-3m1", "lattice_lengths_A": [3.835, 3.835, 6.22], "face": "(0001)", "cells_in_the_ending": 1, "outer_planes_before_relaxing": "Se, Sn at 1.6 Å", "on_the_relaxed_bare_face": "each element's outermost atom lies at a depth of 0.0 Å for Se and 1.6 Å for Sn", "note": "The lattice lengths are the unstrained crystal's, and the bare levels the strained film's.", "hse06_gap_eV": 1.25, "r2scan_rvv10_gap_without_spin_orbit_coupling_eV": 0.89, "spin_orbit_coupling_included": true, "bare_ionisation_energy_eV": 6.28, "bare_electron_affinity_eV": 5.03}, "fit": "7 cells of SnSe₂(0001) on 4 of IrF₃(0001), with [41-50] along [2-1-10], in 82.8 Å² and 212 atoms; the film is strained by −3.6% and −3.6% in the plane and +3.8% along its normal", "values": {"valence_offset_eV": -0.11, "conduction_offset_eV": -2.08, "work_of_separation_J_per_m2": 0.94, "shortest_distance_across_A": 2.38, "interface_dipole_eV": -1.87, "alignment": "between types I and II, as the two valence edges are nearly level"}, "standard_errors": {}, "definitions": {"valence_offset_eV": "The film's valence edge less the substrate's.", "conduction_offset_eV": "The film's conduction edge less the substrate's.", "work_of_separation_J_per_m2": "The energy to part the interface into two relaxed slabs, with the film still strained.", "shortest_distance_across_A": "The shortest distance between an atom of the substrate and one of the film.", "interface_dipole_eV": "How far joining raises the film's levels against the substrate's, from where a common vacuum level puts them."}, "search": ["the learned potential PET-MAD, with D3's dispersion, relaxed 64 placings of 2 pairs of endings, and has a work of separation of 1.06 J/m² for this one, against its own bare slabs", "IrF₃(0001) is made neutral by a partly filled outer plane, and ends, before relaxing and in 2 cells of its face, in Ir, F₆ at 1.1 Å, Ir₂ at 2.3 Å", "SnSe₂ ends, before relaxing and in one cell of its face, in Se, Sn at 1.6 Å"], "other_endings": ["with IrF₃ ending in F, Ir at 1.1 Å, F₅ at 2.3 Å, the search's own cells rank 0.07 J/m² behind in the same DFT, and that pair was taken no further"], "bonding": "shortest distance across 2.38 Å (Se–Ir, the film's atom first); contacts within 1.17 times their covalent radii and 0.7 Å of both atoms' shortest: Se–Ir 7.2 per nm² at 2.38–2.43 Å", "structure": {"cell_A": [[4.888, 8.467, 0.0], [-9.776, 0.0, 0.0], [0.0, 0.0, 56.0]], "symbols": "Ir F F F F F F Ir Ir F F F F F F Ir Ir F F F F F F Ir Ir F F F F F F Ir Ir F F F F F F Ir Ir F F F F F F Ir Ir F F F F F F Ir Ir F F F F F F Ir Ir F F F F F F Ir Ir F F F F F F Ir Ir F F F F F F Ir Ir F F F F F F Ir Ir F F F F F F Ir Ir F F F F F F Ir Ir F F F F F F Ir Ir F F F F F F Ir Se Sn Se Se Sn Se Se Sn Se Se Sn Se Se Sn Se Se Sn Se Se Sn Se Se Sn Se Se Sn Se Se Sn Se Se Sn Se Se Sn Se Se Sn Se Se Sn Se Se Sn Se Se Sn Se Se Sn Se Se Sn Se Se Sn Se Se Sn Se Se Sn Se Se Sn Se Se Sn Se Se Sn Se Se Sn Se Se Sn Se Se Sn Se Se Sn Se", "substrate_atoms": 128, "positions_from_the_learned_potential_A": [[-0.13, 4.93, 7.38], [-3.91, 1.35, 7.74], [-3.37, 3.82, 7.51], [-1.0, 3.09, 7.14], [-1.85, 5.85, 7.22], [3.09, 8.4, 7.56], [-4.17, 6.73, 7.56], [0.24, 2.78, 8.69], [-2.51, 7.05, 8.67], [-0.73, 4.16, 9.99], [-0.78, 1.48, 9.82], [-3.2, 2.68, 10.03], [1.69, 8.41, 9.95], [-3.28, 5.57, 9.87], [-0.83, 7.1, 9.79], [-2.42, 4.21, 11.07], [-0.0, 0.01, 11.02], [-1.65, 8.42, 12.2], [-1.58, 2.82, 12.2], [-4.1, 1.45, 12.2], [-4.1, 4.19, 12.2], [-4.02, 7.06, 12.2], [-1.65, 5.69, 12.2], [-2.44, 1.41, 13.33], [-0.0, 5.64, 13.33], [-3.23, 2.87, 14.47], [-3.31, 0.0, 14.47], [-0.79, 1.37, 14.47], [-0.79, 7.1, 14.47], [-0.87, 4.23, 14.47], [-3.23, 5.6, 14.47], [-0.0, 2.82, 15.6], [-2.44, 7.06, 15.6], [-4.1, 7.01, 16.73], [-4.02, 1.41, 16.73], [-1.65, 0.04, 16.73], [-1.65, 2.78, 16.73], [-1.58, 5.64, 16.73], [-4.1, 4.28, 16.73], [-0.0, 0.0, 17.87], [-2.44, 4.23, 17.87], [-0.79, 1.44, 19.02], [-0.86, 7.07, 19.02], [-3.25, 8.43, 19.02], [-3.23, 5.68, 19.02], [-3.31, 2.83, 19.02], [-0.8, 4.21, 19.01], [-2.45, 1.41, 20.16], [-0.01, 5.66, 20.16], [-1.67, 5.66, 21.27], [-1.58, 0.03, 21.31], [-4.07, 7.1, 21.33], [-4.08, 1.38, 21.31], [-4.04, 4.25, 21.34], [-1.64, 2.84, 21.27], [-2.45, 7.06, 22.54], [-0.02, 2.82, 22.44], [1.67, 8.39, 23.58], [-3.16, 5.71, 23.81], [-0.89, 6.88, 23.78], [-0.99, 4.24, 23.39], [-0.8, 1.55, 23.62], [-3.37, 2.84, 23.64], [-1.54, 5.31, 25.07], [-5.02, 4.93, 7.38], [-8.8, 1.35, 7.74], [1.52, 3.82, 7.51], [-5.89, 3.09, 7.14], [3.04, 5.85, 7.22], [-1.79, 8.4, 7.56], [0.72, 6.73, 7.56], [-4.64, 2.78, 8.69], [2.38, 7.05, 8.67], [-5.62, 4.16, 9.99], [-5.67, 1.48, 9.82], [-8.08, 2.68, 10.03], [-3.2, 8.41, 9.95], [1.61, 5.57, 9.87], [4.06, 7.1, 9.79], [-7.31, 4.21, 11.07], [-4.89, 0.01, 11.02], [3.23, 8.42, 12.2], [-6.47, 2.82, 12.2], [0.79, 1.45, 12.2], [0.79, 4.19, 12.2], [0.87, 7.06, 12.2], [3.23, 5.69, 12.2], [-7.33, 1.41, 13.33], [-4.89, 5.64, 13.33], [1.65, 2.87, 14.47], [-8.2, 0.0, 14.47], [-5.68, 1.37, 14.47], [4.1, 7.1, 14.47], [-5.75, 4.23, 14.47], [1.65, 5.6, 14.47], [-4.89, 2.82, 15.6], [2.44, 7.06, 15.6], [0.79, 7.01, 16.73], [-8.91, 1.41, 16.73], [-6.54, 0.04, 16.73], [-6.54, 2.78, 16.73], [-6.47, 5.64, 16.73], [0.79, 4.28, 16.73], [-4.89, 0.0, 17.87], [2.44, 4.23, 17.87], [-5.69, 1.43, 19.02], [4.05, 7.06, 19.03], [1.64, 8.42, 19.02], [1.65, 5.68, 19.02], [1.6, 2.82, 19.03], [-5.69, 4.21, 19.03], [-7.34, 1.4, 20.19], [-4.87, 5.65, 20.19], [-6.51, 5.62, 21.32], [-1.62, 8.46, 21.36], [0.78, 7.09, 21.3], [-8.94, 1.35, 21.37], [0.84, 4.24, 21.27], [-6.54, 2.82, 21.33], [2.46, 7.09, 22.45], [-4.88, 2.79, 22.49], [-3.18, 8.32, 23.77], [1.62, 5.72, 23.59], [3.98, 7.08, 23.59], [-5.67, 4.18, 23.65], [-5.64, 1.47, 23.62], [1.55, 2.85, 23.64], [2.42, 4.3, 24.91], [-3.81, 5.51, 48.86], [-4.51, 7.52, 47.25], [-2.42, 7.12, 45.62], [-3.82, 5.51, 42.45], [-4.52, 7.53, 40.83], [-2.42, 7.12, 39.21], [-3.82, 5.51, 36.0], [-4.52, 7.53, 34.38], [-2.42, 7.12, 32.75], [-4.03, 5.49, 29.89], [-4.47, 7.58, 28.19], [-2.26, 6.99, 26.59], [-4.51, 1.88, 48.86], [-5.21, 3.9, 47.25], [-3.12, 3.49, 45.62], [-4.52, 1.88, 42.45], [-5.22, 3.9, 40.83], [-3.12, 3.49, 39.21], [-4.52, 1.88, 36.0], [-5.22, 3.9, 34.38], [-3.12, 3.49, 32.75], [-4.33, 2.05, 29.5], [-5.31, 3.99, 27.97], [-2.83, 3.73, 26.36], [-1.02, 3.09, 48.86], [-1.72, 5.11, 47.25], [0.38, 4.7, 45.62], [-1.03, 3.09, 42.45], [-1.73, 5.11, 40.83], [0.37, 4.7, 39.21], [-1.03, 3.09, 36.0], [-1.73, 5.11, 34.38], [0.37, 4.7, 32.75], [-0.9, 2.9, 29.66], [-1.89, 5.08, 28.57], [0.48, 4.69, 26.23], [-0.32, 6.72, 48.86], [-5.91, 0.27, 47.25], [1.07, 8.33, 45.62], [-0.33, 6.72, 42.45], [-5.92, 0.27, 40.83], [1.07, 8.33, 39.21], [-0.33, 6.72, 36.0], [-5.92, 0.27, 34.38], [1.07, 8.33, 32.75], [-0.15, 6.66, 29.84], [-5.62, 0.15, 28.26], [0.96, 8.46, 26.27], [3.17, 7.93, 48.86], [-2.42, 1.48, 47.25], [-0.32, 1.08, 45.62], [3.16, 7.93, 42.45], [-2.42, 1.48, 40.83], [-0.33, 1.08, 39.21], [3.16, 7.93, 36.0], [-2.42, 1.48, 34.38], [-0.33, 1.08, 32.75], [3.1, 7.99, 29.59], [-2.26, 1.46, 27.75], [-0.19, 0.88, 26.24], [-8.0, 0.67, 48.86], [1.07, 2.69, 47.25], [-6.61, 2.28, 45.62], [-8.01, 0.67, 42.45], [1.07, 2.69, 40.83], [-6.61, 2.29, 39.21], [-8.01, 0.67, 36.0], [1.07, 2.69, 34.38], [-6.61, 2.29, 32.75], [-7.84, 0.69, 29.63], [1.12, 2.57, 27.92], [-6.61, 2.45, 26.17], [2.47, 4.3, 48.86], [1.77, 6.32, 47.25], [-5.91, 5.91, 45.62], [2.46, 4.3, 42.45], [1.76, 6.32, 40.83], [-5.92, 5.91, 39.21], [2.46, 4.3, 36.0], [1.76, 6.32, 34.38], [-5.92, 5.91, 32.75], [2.4, 4.3, 29.57], [1.81, 6.38, 27.93], [-6.03, 5.85, 26.12]], "relaxed_positions_A": [[-0.13, 4.93, 7.38], [-3.91, 1.35, 7.74], [-3.37, 3.82, 7.51], [-1.0, 3.09, 7.14], [-1.85, 5.85, 7.22], [3.09, 8.4, 7.56], [-4.17, 6.73, 7.56], [0.24, 2.78, 8.69], [-2.51, 7.05, 8.67], [-0.73, 4.16, 9.99], [-0.78, 1.48, 9.82], [-3.2, 2.68, 10.03], [1.69, 8.41, 9.95], [-3.28, 5.57, 9.87], [-0.83, 7.1, 9.79], [-2.42, 4.21, 11.07], [-0.0, 0.01, 11.02], [-1.65, 8.42, 12.2], [-1.58, 2.82, 12.2], [-4.1, 1.45, 12.2], [-4.1, 4.19, 12.2], [-4.02, 7.06, 12.2], [-1.65, 5.69, 12.2], [-2.44, 1.41, 13.33], [0.0, 5.64, 13.33], [-3.23, 2.87, 14.47], [-3.31, 0.0, 14.47], [-0.79, 1.37, 14.47], [-0.79, 7.1, 14.47], [-0.87, 4.23, 14.47], [-3.23, 5.6, 14.47], [0.0, 2.82, 15.6], [-2.44, 7.06, 15.6], [-4.1, 7.01, 16.73], [-4.02, 1.41, 16.73], [-1.65, 0.04, 16.73], [-1.65, 2.78, 16.73], [-1.58, 5.64, 16.73], [-4.1, 4.28, 16.73], [0.0, 0.0, 17.87], [-2.44, 4.23, 17.87], [-0.79, 1.45, 19.01], [-0.88, 7.07, 19.0], [-3.24, 8.43, 19.0], [-3.23, 5.69, 18.99], [-3.31, 2.82, 19.0], [-0.79, 4.19, 19.0], [-2.45, 1.41, 20.15], [-0.01, 5.66, 20.12], [-1.69, 5.66, 21.2], [-1.57, 0.02, 21.29], [-4.05, 7.12, 21.29], [-4.09, 1.38, 21.29], [-4.04, 4.21, 21.28], [-1.65, 2.85, 21.26], [-2.44, 7.06, 22.49], [-0.01, 2.82, 22.39], [1.63, 8.38, 23.51], [-3.15, 5.7, 23.77], [-0.88, 6.87, 23.73], [-0.94, 4.29, 23.3], [-0.79, 1.56, 23.58], [-3.36, 2.88, 23.61], [-1.52, 5.3, 24.99], [-5.02, 4.93, 7.38], [-8.8, 1.35, 7.74], [1.52, 3.82, 7.51], [-5.89, 3.09, 7.14], [3.04, 5.85, 7.22], [-1.79, 8.4, 7.56], [0.72, 6.73, 7.56], [-4.64, 2.78, 8.69], [2.38, 7.05, 8.67], [-5.62, 4.16, 9.99], [-5.67, 1.48, 9.82], [-8.08, 2.68, 10.03], [-3.2, 8.41, 9.95], [1.61, 5.57, 9.87], [4.06, 7.1, 9.79], [-7.31, 4.21, 11.07], [-4.89, 0.01, 11.02], [3.23, 8.42, 12.2], [-6.47, 2.82, 12.2], [0.79, 1.45, 12.2], [0.79, 4.19, 12.2], [0.87, 7.06, 12.2], [3.23, 5.69, 12.2], [-7.33, 1.41, 13.33], [-4.89, 5.64, 13.33], [1.65, 2.87, 14.47], [-8.2, 0.0, 14.47], [-5.68, 1.37, 14.47], [4.1, 7.1, 14.47], [-5.75, 4.23, 14.47], [1.65, 5.6, 14.47], [-4.89, 2.82, 15.6], [2.44, 7.06, 15.6], [0.79, 7.01, 16.73], [-8.91, 1.41, 16.73], [-6.54, 0.04, 16.73], [-6.54, 2.78, 16.73], [-6.47, 5.64, 16.73], [0.79, 4.28, 16.73], [-4.89, 0.0, 17.87], [2.44, 4.23, 17.87], [-5.69, 1.45, 19.0], [4.04, 7.06, 19.02], [1.65, 8.42, 19.0], [1.66, 5.68, 19.01], [1.6, 2.81, 19.0], [-5.68, 4.21, 19.02], [-7.33, 1.39, 20.16], [-4.86, 5.65, 20.16], [-6.49, 5.61, 21.3], [-1.61, 8.44, 21.3], [0.82, 7.11, 21.22], [-8.95, 1.35, 21.34], [0.86, 4.22, 21.2], [-6.53, 2.81, 21.31], [2.47, 7.08, 22.42], [-4.88, 2.8, 22.48], [-3.16, 8.32, 23.74], [1.61, 5.66, 23.51], [3.98, 7.05, 23.56], [-5.68, 4.22, 23.61], [-5.64, 1.48, 23.61], [1.59, 2.87, 23.56], [2.42, 4.3, 24.84], [-3.86, 5.47, 48.92], [-4.56, 7.48, 47.31], [-2.46, 7.08, 45.69], [-3.86, 5.47, 42.52], [-4.56, 7.49, 40.9], [-2.47, 7.08, 39.27], [-3.86, 5.47, 36.06], [-4.56, 7.49, 34.44], [-2.47, 7.08, 32.82], [-4.07, 5.45, 29.92], [-4.56, 7.56, 28.2], [-2.33, 6.96, 26.52], [-4.56, 1.84, 48.92], [-5.25, 3.86, 47.31], [-3.16, 3.45, 45.69], [-4.56, 1.84, 42.52], [-5.26, 3.86, 40.9], [-3.17, 3.45, 39.27], [-4.56, 1.84, 36.06], [-5.26, 3.86, 34.44], [-3.17, 3.45, 32.82], [-4.39, 2.01, 29.44], [-5.35, 3.98, 27.97], [-2.83, 3.75, 26.32], [-1.06, 3.05, 48.92], [-1.76, 5.07, 47.31], [0.33, 4.66, 45.69], [-1.07, 3.05, 42.52], [-1.77, 5.07, 40.9], [0.32, 4.66, 39.27], [-1.07, 3.05, 36.06], [-1.77, 5.07, 34.44], [0.32, 4.66, 32.82], [-0.97, 2.95, 29.62], [-1.96, 5.11, 28.53], [0.49, 4.68, 26.16], [-0.37, 6.68, 48.92], [-5.95, 0.23, 47.31], [1.03, 8.29, 45.69], [-0.37, 6.68, 42.52], [-5.96, 0.23, 40.9], [1.02, 8.29, 39.27], [-0.37, 6.68, 36.06], [-5.96, 0.23, 34.44], [1.02, 8.29, 32.82], [-0.22, 6.69, 29.75], [-5.73, 0.17, 28.1], [1.0, 8.43, 26.2], [3.13, 7.89, 48.92], [-2.46, 1.44, 47.31], [-0.37, 1.03, 45.69], [3.12, 7.89, 42.52], [-2.47, 1.44, 40.9], [-0.37, 1.04, 39.27], [3.12, 7.89, 36.06], [-2.47, 1.44, 34.44], [-0.37, 1.04, 32.82], [3.0, 8.01, 29.6], [-2.3, 1.46, 27.72], [-0.22, 0.93, 26.22], [-8.05, 0.63, 48.92], [1.03, 2.65, 47.31], [-6.65, 2.24, 45.69], [-8.05, 0.63, 42.52], [1.02, 2.65, 40.9], [-6.66, 2.24, 39.27], [-8.05, 0.63, 36.06], [1.02, 2.65, 34.44], [-6.66, 2.24, 32.82], [-7.9, 0.7, 29.63], [1.08, 2.58, 27.92], [-6.64, 2.44, 26.15], [2.43, 4.26, 48.92], [1.73, 6.27, 47.31], [-5.95, 5.87, 45.69], [2.42, 4.26, 42.52], [1.72, 6.28, 40.9], [-5.96, 5.87, 39.27], [2.42, 4.26, 36.06], [1.72, 6.28, 34.44], [-5.96, 5.87, 32.82], [2.35, 4.32, 29.54], [1.76, 6.4, 27.9], [-6.05, 5.85, 26.1]], "largest_force_eV_per_A": 0.069}, "notes_on_the_results": {"warnings": ["Alone, the slab of IrF₃ has states deep in its gap, as a face that isn't fully reconstructed does. Its bare levels, the dipole and the work may therefore be far from a real surface's, and so may the line-up where the crystals hardly bond.", "The joined cell has next to no gap in r²SCAN, so the offsets depend on how the states there are filled.", "The joined cell has rearranged, moving an atom of Ir in IrF₃ by 1.5 Å, and another search could end elsewhere.", "Alone, the slab of IrF₃ has rearranged, moving an atom of F by 1.8 Å. Its bare levels are that slab's, and the work is measured against it.", "The method joins the film to the table's slab again only where under 0.5 J/m² of work is left, so this joined cell is the search's own, and may not be the lowest. A lower one would have a higher work, and could have another line-up and dipole.", "The comparison with measurements had each search's own bare slabs and joined cell, so it doesn't test a work that is found this way."]}, "run_times": ["structure search with the learned potential PET-MAD and D3 (212 atoms): 999 s on 16 vCPUs (AMD EPYC).", "r²SCAN+rVV10 potentials and edges of a bulk crystal in our DFT code, 2 runs (3 to 8 atoms): 5 s each on 16 vCPUs (AMD EPYC, Intel Xeon).", "HSE06 band edges of a bulk crystal in our DFT code, 2 runs (3 to 8 atoms): 6 to 9 s each on 16 vCPUs (AMD EPYC).", "r²SCAN+rVV10 relaxation of a slab in our DFT code, 5 runs (84 to 212 atoms): 72 to 2,190 s each on 16 vCPUs (AMD EPYC, Intel Xeon).", "r²SCAN+rVV10 single point of a slab in our DFT code, 2 runs (212 atoms): 481 to 528 s each on 60 vCPUs (Intel Xeon).", "r²SCAN+rVV10 single point of a slab in our DFT code, 3 runs (84 to 128 atoms): 174 to 212 s each on 16 vCPUs (AMD EPYC).", "r²SCAN+rVV10 single point of the table's slab in our DFT code (128 atoms): 113 s on 16 vCPUs (Intel Xeon).", "HSE06 band edges of IrF₃, at listed points and over the zone, in our DFT code (8 atoms): 14 s on 16 vCPUs (Intel Xeon).", "HSE06 band edges of SnSe₂, at listed points and over the zone, in our DFT code (3 atoms): 13 s on 16 vCPUs (AMD EPYC)."]}